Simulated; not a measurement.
{"material": "P-31m InSiTe₃(0001) on P6₃/mmc MoTe₂(0001)", "family": "junctions of semiconductors and insulators", "design": {"substrate": "MoTe2", "film": "InSiTe3", "fit": 1}, "method": "One abrupt interface between two stoichiometric slabs in vacuum, at 0 K, with the film strained to the substrate. Indices are on the axes of each space group's standard setting. Each crystal was relaxed beforehand in r²SCAN+rVV10 in VASP. The learned potential PET-MAD ranked its faces and endings, and with D3 chose the arrangement, and but for magnetic metals and some other magnets set the film's thinning and inner displacements and each slab's far face, which DFT holds as they are. r²SCAN+rVV10 in our DFT code (PAW, 480 eV, dipole correction) relaxed up to 6 Å on each side of the interface, and the same atoms of each slab alone, for up to three pairs of endings. The values are those of the pair with the highest work of separation less the cost of its two cuts, which is the potential's less what the bare slabs gain in DFT. Band edges are those of the unstrained bulk crystals in HSE06, plus any spin–orbit shift from r²SCAN in VASP, lined up by the atoms' potentials in each slab's middle, and followed to the interface along any field there.", "check_against_measurements": {"summary": "The valence offsets were compared with published measurements on 103 pairs, whatever face was measured, and the conduction offsets on 40, many of them derived from measured gaps. They were 0.91 and 0.93 eV off (root mean square). Half of the valence offsets were within 0.38 eV, but 19 missed by over 1 eV, and the worst by 3.9 eV. Sorted afterwards, those with a face that is said to be made neutral by a partly filled plane, or with a warning of a field, did no better than predicting no change, and those with a gap of over 6 eV were about 1.2 eV off. The work and the dipole are unchecked. About a fifth of the library was added after this comparison: most of its magnets, ordered alloys and semimetals, every crystal of over 24 atoms, and those with Pr, Nd or a noble gas.", "properties": {"valence offset": {"bar": "missed, with a mean error in a change of 0.92 eV, against a bar of 0.35 and 1.76 for predicting no change", "least_change_taken_as_resolved": "0.95 eV"}, "conduction offset": {"bar": "missed, with a mean error in a change of 0.70 eV, against a bar of 0.35 and 1.42 for predicting no change", "least_change_taken_as_resolved": "0.95 eV"}}}, "warnings": ["Nothing tests how far the two crystals would react in time, or whether this interface could be grown. Other faces, endings or oxygen contents can give very different values."], "substrate": {"formula": "MoTe2", "space_group": "P6_3/mmc", "lattice_lengths_A": [3.546, 3.546, 14.239], "face": "(0001)", "cells_in_the_ending": 1, "outer_planes_before_relaxing": "Te, Mo at 1.8 Å", "on_the_relaxed_bare_face": "each element's outermost atom lies at a depth of 0.0 Å for Te and 1.8 Å for Mo", "hse06_gap_eV": 1.21, "r2scan_rvv10_gap_without_spin_orbit_coupling_eV": 0.9, "spin_orbit_coupling_included": true, "bare_ionisation_energy_eV": 5.14, "bare_electron_affinity_eV": 3.93}, "film": {"formula": "InSiTe3", "space_group": "P-31m", "lattice_lengths_A": [7.08, 7.08, 7.206], "face": "(0001)", "cells_in_the_ending": 1, "outer_planes_before_relaxing": "Te₃, Si at 0.7 Å, In₂ at 1.9 Å", "on_the_relaxed_bare_face": "each element's outermost atom lies at a depth of 0.0 Å for Te, 0.7 Å for Si and 1.9 Å for In", "note": "The lattice lengths are the unstrained crystal's, and the bare levels the strained film's.", "hse06_gap_eV": 0.87, "r2scan_rvv10_gap_without_spin_orbit_coupling_eV": 0.67, "spin_orbit_coupling_included": true, "bare_ionisation_energy_eV": 5.45, "bare_electron_affinity_eV": 4.58}, "fit": "1 cell of InSiTe₃(0001) on 4 of MoTe₂(0001), with [2-1-10] along [11-20], in 43.6 Å² and 88 atoms; the film is strained by +0.2% and +0.2% in the plane and +0.1% along its normal", "values": {"valence_offset_eV": -0.3, "conduction_offset_eV": -0.63, "work_of_separation_J_per_m2": 0.27, "shortest_distance_across_A": 3.83, "interface_dipole_eV": 0.02, "alignment": "staggered (type II), with the lower conduction edge in InSiTe₃ and the higher valence edge in MoTe₂"}, "standard_errors": {}, "definitions": {"valence_offset_eV": "The film's valence edge less the substrate's.", "conduction_offset_eV": "The film's conduction edge less the substrate's.", "work_of_separation_J_per_m2": "The energy to part the interface into two relaxed slabs, with the film still strained.", "shortest_distance_across_A": "The shortest distance between an atom of the substrate and one of the film.", "interface_dipole_eV": "How far joining raises the film's levels against the substrate's, from where a common vacuum level puts them."}, "search": ["the learned potential PET-MAD, with D3's dispersion, relaxed 32 placings, and has a work of separation of 0.31 J/m² for this one", "MoTe₂ ends, before relaxing and in one cell of its face, in Te, Mo at 1.8 Å", "InSiTe₃ ends, before relaxing and in one cell of its face, in Te₃, Si at 0.7 Å, In₂ at 1.9 Å"], "other_endings": [], "bonding": "shortest distance across 3.83 Å (Te–Te, the film's atom first); contacts within 1.17 times their covalent radii and 0.7 Å of both atoms' shortest: none", "structure": {"cell_A": [[7.092, 0.0, 0.0], [-3.546, 6.142, 0.0], [0.0, 0.0, 67.2]], "symbols": "Te Mo Te Te Mo Te Te Mo Te Te Mo Te Te Mo Te Te Mo Te Te Mo Te Te Mo Te Te Mo Te Te Mo Te Te Mo Te Te Mo Te Te Mo Te Te Mo Te Te Mo Te Te Mo Te Te Te Te Si In In Si Te Te Te Te Te Te Si In In Si Te Te Te Te Te Te Si In In Si Te Te Te Te Te Te Si In In Si Te Te Te", "substrate_atoms": 48, "positions_from_the_learned_potential_A": [[1.77, 1.02, 6.72], [-0.01, 2.05, 8.51], [1.77, 1.02, 10.31], [0.0, 2.05, 13.78], [1.77, 1.02, 15.58], [0.0, 2.05, 17.38], [1.77, 1.02, 20.9], [0.0, 2.05, 22.7], [1.77, 1.02, 24.49], [-0.01, 2.08, 27.98], [1.76, 1.05, 29.78], [-0.02, 2.09, 31.55], [-0.0, 4.09, 6.72], [-1.78, 5.12, 8.51], [-0.01, 4.09, 10.31], [-1.77, 5.12, 13.78], [0.0, 4.09, 15.58], [-1.77, 5.12, 17.38], [0.0, 4.09, 20.9], [-1.77, 5.12, 22.7], [0.0, 4.09, 24.49], [-1.79, 5.15, 27.98], [-0.01, 4.14, 29.78], [-1.79, 5.15, 31.58], [5.31, 1.02, 6.72], [3.54, 2.05, 8.51], [5.31, 1.02, 10.31], [3.55, 2.05, 13.78], [5.32, 1.02, 15.58], [3.55, 2.05, 17.38], [5.32, 1.02, 20.9], [3.55, 2.05, 22.7], [5.32, 1.02, 24.49], [3.53, 2.07, 27.98], [5.31, 1.05, 29.77], [3.53, 2.06, 31.57], [3.54, 4.09, 6.72], [1.77, 5.12, 8.51], [3.54, 4.09, 10.31], [1.77, 5.12, 13.78], [3.55, 4.09, 15.58], [1.77, 5.12, 17.38], [3.55, 4.09, 20.9], [1.77, 5.12, 22.7], [3.55, 4.09, 24.49], [1.77, 5.15, 27.98], [3.54, 4.12, 29.78], [1.77, 5.14, 31.57], [2.52, 1.29, 60.47], [2.58, 5.36, 60.48], [-0.97, 3.38, 60.47], [4.92, 1.29, 59.74], [-2.16, 5.4, 58.58], [1.38, 3.35, 58.59], [4.93, 1.3, 57.44], [0.23, 1.3, 56.7], [3.72, 3.38, 56.7], [0.18, 5.36, 56.7], [2.52, 1.3, 53.28], [2.58, 5.37, 53.28], [-0.97, 3.38, 53.28], [4.92, 1.3, 52.54], [-2.17, 5.4, 51.38], [1.38, 3.35, 51.38], [4.93, 1.3, 50.23], [0.23, 1.3, 49.48], [3.72, 3.38, 49.49], [0.18, 5.36, 49.48], [2.52, 1.3, 46.06], [2.58, 5.37, 46.07], [-0.97, 3.38, 46.06], [4.92, 1.3, 45.32], [-2.17, 5.4, 44.16], [1.38, 3.35, 44.17], [4.93, 1.3, 43.01], [0.23, 1.3, 42.27], [3.72, 3.38, 42.27], [0.18, 5.36, 42.27], [2.54, 1.3, 38.97], [2.57, 5.35, 38.97], [-0.95, 3.35, 38.97], [4.94, 1.28, 38.21], [-2.15, 5.37, 37.14], [1.4, 3.33, 37.08], [4.94, 1.28, 35.91], [0.26, 1.25, 35.22], [3.76, 3.38, 35.21], [0.17, 5.35, 35.2]], "relaxed_positions_A": [[1.77, 1.02, 6.72], [-0.01, 2.05, 8.51], [1.77, 1.02, 10.31], [0.0, 2.05, 13.78], [1.77, 1.02, 15.58], [0.0, 2.05, 17.38], [1.77, 1.02, 20.9], [0.0, 2.05, 22.7], [1.77, 1.02, 24.49], [-0.01, 2.08, 27.96], [1.75, 1.05, 29.75], [-0.02, 2.09, 31.53], [-0.0, 4.09, 6.72], [-1.78, 5.12, 8.51], [-0.01, 4.09, 10.31], [-1.77, 5.12, 13.78], [0.0, 4.09, 15.58], [-1.77, 5.12, 17.38], [0.0, 4.09, 20.9], [-1.77, 5.12, 22.7], [0.0, 4.09, 24.49], [-1.79, 5.14, 27.96], [-0.01, 4.14, 29.75], [-1.79, 5.14, 31.55], [5.31, 1.02, 6.72], [3.54, 2.05, 8.51], [5.31, 1.02, 10.31], [3.55, 2.05, 13.78], [5.32, 1.02, 15.58], [3.55, 2.05, 17.38], [5.32, 1.02, 20.9], [3.55, 2.05, 22.7], [5.32, 1.02, 24.49], [3.53, 2.06, 27.96], [5.31, 1.05, 29.75], [3.53, 2.06, 31.54], [3.54, 4.09, 6.72], [1.77, 5.12, 8.51], [3.54, 4.09, 10.31], [1.77, 5.12, 13.78], [3.55, 4.09, 15.58], [1.77, 5.12, 17.38], [3.55, 4.09, 20.9], [1.77, 5.12, 22.7], [3.55, 4.09, 24.49], [1.77, 5.14, 27.96], [3.54, 4.11, 29.76], [1.78, 5.14, 31.55], [2.52, 1.28, 60.62], [2.58, 5.35, 60.62], [-0.96, 3.36, 60.61], [4.93, 1.28, 59.88], [-2.16, 5.38, 58.72], [1.38, 3.34, 58.73], [4.93, 1.29, 57.58], [0.23, 1.29, 56.84], [3.73, 3.37, 56.84], [0.19, 5.35, 56.84], [2.53, 1.29, 53.42], [2.58, 5.35, 53.42], [-0.96, 3.37, 53.42], [4.93, 1.29, 52.68], [-2.16, 5.39, 51.52], [1.38, 3.34, 51.52], [4.93, 1.29, 50.37], [0.23, 1.29, 49.62], [3.73, 3.37, 49.63], [0.19, 5.35, 49.63], [2.53, 1.29, 46.2], [2.58, 5.35, 46.21], [-0.96, 3.37, 46.2], [4.93, 1.29, 45.47], [-2.16, 5.39, 44.3], [1.38, 3.34, 44.31], [4.93, 1.29, 43.15], [0.23, 1.29, 42.41], [3.73, 3.37, 42.41], [0.19, 5.35, 42.41], [2.54, 1.3, 39.01], [2.57, 5.34, 39.02], [-0.94, 3.35, 39.01], [4.94, 1.28, 38.25], [-2.15, 5.37, 37.16], [1.4, 3.33, 37.11], [4.94, 1.28, 35.94], [0.27, 1.25, 35.25], [3.76, 3.38, 35.23], [0.17, 5.34, 35.23]], "largest_force_eV_per_A": 0.018}, "run_times": ["structure search with the learned potential PET-MAD and D3 (88 atoms): 119 s on 16 vCPUs (Intel Xeon).", "r²SCAN+rVV10 potentials and edges of a bulk crystal in our DFT code, 2 runs (6 to 10 atoms): 4 to 5 s each on 16 vCPUs (AMD EPYC).", "HSE06 band edges of a bulk crystal in our DFT code, 2 runs (6 to 10 atoms): 15 to 31 s each on 16 vCPUs (AMD EPYC, Intel Xeon).", "r²SCAN+rVV10 relaxation of a slab in our DFT code, 3 runs (40 to 88 atoms): 48 to 254 s each on 16 vCPUs (AMD EPYC).", "r²SCAN+rVV10 single point of a slab in our DFT code, 3 runs (40 to 88 atoms): 28 to 149 s each on 16 vCPUs (AMD EPYC, Intel Xeon)."]}